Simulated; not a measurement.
{"property": "how strain changes a point defect's energies", "host": "4H-SiC", "formula": "SiC", "defect": "a vacancy of Si paired with an interstitial F", "symbol": "v_Si–F_i", "method": "Plane-wave PAW DFT, in a supercell of 400 sites with one k-point at Γ, Gaussian smearing of 0.01 eV and no symmetry, at 0 K and without vibrations, dispersion or spin–orbit coupling. Each charge starts from its own lowest site, structure and spin, which a search of many sites, rebonded shapes and random moves had found in r²SCAN and HSE06, without strain and with an older build. HSE06 relaxed the atoms to 0.005 eV/Å without strain, and to 0.01 at each strain of the series. DD-r²SCAN and r²SCAN each moved the atoms again, without strain. Each method has its own lattice and elastic constants, and its cutoff's middle is 510 eV in HSE06, 570 eV in DD-r²SCAN and 570 eV in r²SCAN. DD-r²SCAN is a dielectric-dependent global hybrid on r²SCAN, whose 15.1% of exact exchange is the inverse of r²SCAN's optical permittivity. G₀W₀ gives only the slope of the host's gap, on r²SCAN's orbitals and lattice and among 6×6×2 k-points. Each relaxed cell was searched for lower electronic states, with an open shell's net spin held. A strained one starts from the unstrained structure and magnetic order, so another form may come lower under strain. Dipoles come from the stress less the perfect supercell's, averaged over the defect's own symmetry. Charged formation energies have Kumagai and Oba's correction, with r²SCAN's static permittivity and its slope in the strain. Their dipoles take the band edge's own slope, in place of the program's estimated offset.", "known_error": "Against measurements, and as a share of their mean size, HSE06 missed the volumes of 12 dopants in Si, Ge, GaAs and diamond by 20% on average, the pressure shifts of 16 levels in Si, Ge, GaAs and InP by 19%, and the traceless dipoles of 6 defects in Si and diamond by 26%, with every clear sign right. Most of those levels' shifts are largely the band's own. No other host was checked, and so no oxide or nitride.", "definitions": "Strain and stress are positive in tension. The conventional cell's a lies along x and its b in the plane of x and y, and tensors are listed as xx, yy, zz, yz, xz and xy. The elastic dipole is minus the formation energy's slope in the strain, with the atoms' chemical potentials fixed. The relaxation volume is that energy's slope in the pressure, where 1 Å³ is 6.24 meV/GPa. It's the crystal's change of volume at a fixed number of sites. An atom's listed neighbours are only its nearest, and may leave out bonds that are over about a tenth longer. So these volumes and the series leave out the new site that a vacancy's atom may take elsewhere, which its formation volume and enthalpy would include. A charged defect's values depend on where its electrons go, and have the Fermi level tied to the valence band's top unless they name the conduction band. Where a strain splits either edge, dipoles and slopes take its mean, while the series takes the highest valence state and the lowest conduction one. Under biaxial strain the crystal is a film on the named plane with a free face, and under uniaxial stress a bar along the named direction with free sides, both by linear elasticity. Slopes are for the printed orientation under each equivalent plane or direction. The series takes at each sign the one that lowers the energy most, as if the defect could turn. Each charge is oriented and turned by itself, so the difference of two charges' printed slopes needn't be a level's. The values hold only for the printed form and its copies under the host's symmetry. Any form on an unlike site or along an unlike bond (basal instead of along c, or the reverse) wasn't strained, though it can lie close in energy and have slopes of the other sign.", "notes": ["At the charge 0: Another spin lay close in the search, so the spin is uncertain.", "At the charge -1: Another spin lay close in the search, so the spin is uncertain.", "By the search it can also take the charge -3 and +1, at which it wasn't strained."], "host_crystal": {"space_group": "P6_3mc", "a_b_c_Å": {"HSE06": [3.073, 3.073, 10.056], "DD-r²SCAN": [3.069, 3.069, 10.048], "r²SCAN": [3.078, 3.078, 10.077]}, "volume_per_atom_Å3": {"HSE06": 10.28, "DD-r²SCAN": 10.25, "r²SCAN": 10.33}, "bulk_modulus_GPa": {"HSE06": 232, "DD-r²SCAN": 235, "r²SCAN": 227}, "elastic_constants_in_HSE06_GPa": {"C11": 528, "C12": 115, "C13": 57, "C33": 577, "C44": 171, "C66": 207}, "band_gap_eV": {"HSE06": 3.15, "DD-r²SCAN": 3.51, "r²SCAN": 2.61}, "gap_under_pressure_meV_per_GPa": {"HSE06": 2.3, "DD-r²SCAN": 3.0, "r²SCAN": 2.3, "G₀W₀": 4.4}, "dipole_to_add_per_unit_charge_for_the_conduction_band_in_HSE06_eV": [-2.6, -2.6, 6.8, 0.0, 0.0, 0.0]}, "states": [{"charge": 0, "net_spin_μB": 1, "structure_in_HSE06": {"point_group_within_0.04_Å": "3m", "in_words": "One F has 1 C at 1.43 Å, and lies 0.64 Å from a site of Si, which in the perfect crystal has 4 neighbours at a mean 1.89 Å. The largest moments, in μB, are 0.57 on C, 0.57 on C and -0.54 on C.", "nearest_atoms_Å": ["F 0.00 0.00 0.00", "C 0.00 0.01 1.43", "C 0.00 -2.02 -1.38", "C -1.77 1.02 -1.38", "C 1.77 1.02 -1.38"]}, "Bader_charges_and_volumes_in_HSE06": "F -0.68 e and 10.4 Å³; the perfect host's C -2.87 e and 16.3 Å³; the perfect host's Si +2.87 e and 4.3 Å³", "elastic_dipole_eV": {"HSE06": [9.5, 9.5, 13.4, 0.0, 0.0, 0.0], "DD-r²SCAN": [9.3, 9.3, 13.4, 0.0, 0.0, 0.0], "r²SCAN": [8.8, 8.8, 12.9, 0.0, 0.0, 0.0]}, "relaxation_volume_Å3": {"HSE06": 7.4, "DD-r²SCAN": 7.3, "r²SCAN": 7.2}, "slopes_of_the_formation_energy": {"meV_per_%_of_biaxial_strain": {"(0 0 1)": {"HSE06": -163, "DD-r²SCAN": -162, "r²SCAN": -153}}}}, {"charge": -1, "net_spin_μB": 2, "structure_in_HSE06": {"point_group_within_0.04_Å": "m", "in_words": "One F has 1 C at 1.42 Å, and lies 0.68 Å from a site of Si, which in the perfect crystal has 4 neighbours at a mean 1.89 Å. The largest moments, in μB, are 0.43 on C, 0.42 on C and 0.42 on C.", "nearest_atoms_Å": ["F 0.00 0.00 0.00", "C 0.00 -1.34 -0.46", "C -1.73 1.65 -0.45", "C 1.73 1.65 -0.45", "C 0.00 0.65 2.37"]}, "Bader_charges_and_volumes_in_HSE06": "F -0.68 e and 10.0 Å³", "elastic_dipole_eV": {"HSE06": [7.5, 12.5, 11.3, 2.0, 0.0, 0.0], "DD-r²SCAN": [7.4, 12.7, 11.2, 2.0, 0.0, 0.0], "r²SCAN": [7.2, 11.9, 11.0, 1.8, 0.0, 0.0]}, "relaxation_volume_Å3": {"HSE06": 7.2, "DD-r²SCAN": 7.1, "r²SCAN": 7.1}, "relaxation_volume_with_the_Fermi_level_at_the_conduction_band_Å3": {"HSE06": 6.8, "DD-r²SCAN": 6.6, "r²SCAN": 6.7}, "slopes_of_the_formation_energy": {"meV_per_%_of_biaxial_strain": {"(0 0 1)": {"HSE06": -177, "DD-r²SCAN": -181, "r²SCAN": -171}}, "meV_per_%_of_strain_under_uniaxial_stress": {"[1 0 0]": {"HSE06": -40, "DD-r²SCAN": -40, "r²SCAN": -40}, "[1 1 0], [0 1 0]": {"HSE06": -85, "DD-r²SCAN": -88, "r²SCAN": -82}}}}, {"charge": -2, "net_spin_μB": 1, "structure_in_HSE06": {"point_group_within_0.04_Å": "m", "in_words": "One F has 1 C at 1.41 Å, and lies 0.72 Å from a site of Si, which in the perfect crystal has 4 neighbours at a mean 1.88 Å. The host's other largest moves are C by 0.32 Å. The largest moments, in μB, are 0.54 on C.", "nearest_atoms_Å": ["F 0.00 0.00 0.00", "C 0.00 0.17 1.40", "C 0.00 -1.88 -1.44"]}, "Bader_charges_and_volumes_in_HSE06": "F -0.68 e and 10.0 Å³", "elastic_dipole_eV": {"HSE06": [10.7, 8.1, 20.1, -0.1, 0.0, 0.0], "DD-r²SCAN": [10.8, 8.1, 20.2, -0.1, 0.0, 0.0], "r²SCAN": [10.2, 7.3, 19.6, -0.1, 0.0, 0.0]}, "relaxation_volume_Å3": {"HSE06": 9.0, "DD-r²SCAN": 8.9, "r²SCAN": 8.8}, "relaxation_volume_with_the_Fermi_level_at_the_conduction_band_Å3": {"HSE06": 8.2, "DD-r²SCAN": 7.9, "r²SCAN": 8.0}, "slopes_of_the_formation_energy": {"meV_per_%_of_biaxial_strain": {"(0 0 1)": {"HSE06": -147, "DD-r²SCAN": -152, "r²SCAN": -141}}, "meV_per_%_of_strain_under_uniaxial_stress": {"[1 0 0]": {"HSE06": -74, "DD-r²SCAN": -77, "r²SCAN": -74}, "[1 1 0], [0 1 0]": {"HSE06": -50, "DD-r²SCAN": -52, "r²SCAN": -48}}}}], "levels": [{"transition": "(0/-1)", "above_the_valence_band_eV": {"HSE06": 1.84, "DD-r²SCAN": 2.07, "r²SCAN": 1.41}, "growth_of_its_distance_from_the_valence_band_meV_per_GPa": {"HSE06": -2, "DD-r²SCAN": -1, "r²SCAN": -1}, "growth_of_its_distance_from_the_conduction_band_meV_per_GPa": {"HSE06": 4, "DD-r²SCAN": 4, "r²SCAN": 3}}, {"transition": "(-1/-2)", "notes": ["These charges' lowest forms are different centres, on unlike sites. So this level and its shifts hold only if the defect can move from one to the other."], "above_the_valence_band_eV": {"HSE06": 2.58, "DD-r²SCAN": 2.75, "r²SCAN": 2.25}, "growth_of_its_distance_from_the_valence_band_meV_per_GPa": {"HSE06": 11, "DD-r²SCAN": 11, "r²SCAN": 11}, "growth_of_its_distance_from_the_conduction_band_meV_per_GPa": {"HSE06": -9, "DD-r²SCAN": -8, "r²SCAN": -8}}], "agreement_of_the_methods": "Each of the defect's volumes and slopes has 3 methods. Of the 16 that aren't close to zero, they agree on every sign, and their range is a median 5% of the largest size. They agree on the order of the charges' volumes.", "series_in_HSE06": {"hydrostatic_pressure": {"volume_change_%": [-1.5, 0.0, 1.5], "pressure_GPa": [3.6, 0.0, -3.38], "band_gap_eV": [3.153, 3.146, 3.138], "charge_0": {"change_in_formation_energy_meV": [160, 0, -164], "mean_distance_from_F_to_its_1_nearest_C_Å": [1.427, 1.429, 1.43]}, "charge_-1": {"change_in_formation_energy_meV": [153, 0, -158], "mean_distance_from_F_to_its_1_nearest_C_Å": [1.416, 1.418, 1.419]}, "charge_-2": {"change_in_formation_energy_meV": [191, 0, -197], "mean_distance_from_F_to_its_1_nearest_C_Å": [1.403, 1.405, 1.407]}, "(0/-1)_above_the_valence_band_eV": [1.836, 1.842, 1.848], "(-1/-2)_between_different_centres_above_the_valence_band_eV": [2.614, 2.576, 2.537]}, "biaxial_strain_on_(0 0 1)": {"strain_%": [-2.0, -1.0, 0.0, 1.0, 2.0], "stress_GPa": [-13.7, -6.58, 0.0, 6.06, 11.62], "volume_change_per_unit_strain": 1.8, "band_gap_eV": [2.986, 3.073, 3.146, 3.145, 3.042], "rise_of_the_valence_top_beyond_its_mean_slope_meV": [13, 3, 0, 161], "charge_0": {"change_in_formation_energy_meV": [248, 144, 0, -180, -391], "mean_distance_from_F_to_its_1_nearest_C_Å": [1.424, 1.427, 1.429, 1.43, 1.431]}, "charge_-1": {"change_in_formation_energy_meV": [288, 164, 0, -248, -546], "mean_distance_from_F_to_its_1_nearest_C_Å": [1.411, 1.415, 1.418, 1.42, 1.422]}, "charge_-2": {"change_in_formation_energy_meV": [185, 121, 0, -291, -682], "mean_distance_from_F_to_its_1_nearest_C_Å": [1.401, 1.404, 1.405, 1.407, 1.408]}, "(0/-1)_above_the_valence_band_eV": [1.883, 1.861, 1.842, 1.774, 1.687], "(-1/-2)_between_different_centres_above_the_valence_band_eV": [2.472, 2.533, 2.576, 2.533, 2.439]}, "uniaxial_stress_along_[1 0 0]_unless_another_is_named": {"strain_%": [-1.0, 0.0, 1.0], "stress_GPa": [-5.12, 0.0, 4.87], "volume_change_per_unit_strain": 0.71, "band_gap_eV": [3.04, 3.146, 3.069], "rise_of_the_valence_top_beyond_its_mean_slope_meV": [55, 0, 50], "charge_0": {"change_in_formation_energy_meV": [0, -80], "mean_distance_from_F_to_its_1_nearest_C_Å": [1.428, 1.429, 1.429]}, "charge_-1": {"direction": ["[1 0 0]", null, "[1 1 0]"], "change_in_formation_energy_meV": [-25, 0, -142], "mean_distance_from_F_to_its_1_nearest_C_Å": [1.417, 1.418, 1.418]}, "charge_-2": {"direction": ["[1 1 0]", null, "[1 0 0]"], "change_in_formation_energy_meV": [-70, 0, -181], "mean_distance_from_F_to_its_1_nearest_C_Å": [1.404, 1.405, 1.405]}, "(0/-1)_above_the_valence_band_eV": [1.753, 1.842, 1.78], "(-1/-2)_between_different_centres_above_the_valence_band_eV": [2.53, 2.576, 2.537]}}, "run_times": ["HSE06 relaxation and search for lower states of the perfect supercell, in the DFT code (400 atoms): 40 s on one H200.", "HSE06 relaxation and search for lower states, in the DFT code, 3 runs (400 atoms): 41 to 51 s each on one H100.", "HSE06 relaxations and searches for lower states under strain of the perfect supercell, in the DFT code, 2 runs (400 atoms): 72 to 78 s each on one H200.", "HSE06 relaxations and searches for lower states under strain of the perfect supercell, in the DFT code, 2 runs (400 atoms): 73 to 140 s each on one H100.", "HSE06 relaxations and searches for lower states under strain, in the DFT code, 3 runs (400 atoms): 255 to 303 s each on one H100.", "DD-r²SCAN relaxation and search for lower states of the perfect supercell, in the DFT code (400 atoms): 55 s on one H200.", "DD-r²SCAN relaxation and search for lower states, in the DFT code, 3 runs (400 atoms): 58 to 71 s each on one H100.", "r²SCAN relaxation and search for lower states of the perfect supercell, in the DFT code (400 atoms): 135 s on 16 vCPUs (AMD EPYC).", "r²SCAN relaxation and search for lower states, in the DFT code, 3 runs (400 atoms): 436 to 612 s each on 16 vCPUs (AMD EPYC 9755)."]}